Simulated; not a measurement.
{"formula": "GdSiTe3", "space_group": "R-3", "property": "relaxed structure and formation energy", "method": {"name": "r²SCAN+rVV10", "program": "dft", "known_error": "On layered crystals in our tests, it missed measured formation enthalpies by 0.08 eV per atom and volumes by 1.9% on average. Its competing phases and elements may have used any of our builds. Put on one zero, their energies agreed within 0.13 meV per atom in nine of ten, but about one magnetic run in fifty ended in another state."}, "notes": ["A learned potential took the relaxation's first steps, and DFT finished it. No distortion of lower symmetry was looked for, except any that an order of spins or orbitals brings, so the crystal may be unstable against one.", "The values with spin–orbit coupling rest on a further run, with no atom moved and the spins started along c. All the others leave it out.", "The hull is built from a list of measured and predicted phases of these elements, in the same method. Most of those were relaxed by a learned potential and then loosely by DFT, which in a few left the potential's cell as it was.", "Our list of phases has no other structure of this formula, so none was compared.", "Its gap is called direct or indirect in the zone of the magnetic cell, which is twice as large as the crystal's primitive cell and folds its bands.", "Without spin–orbit coupling, a narrow gap in r²SCAN+rVV10 of a compound of Sb, Te, Hg or Tl can be too wide as well as too narrow.", "With spin–orbit coupling a gap in r²SCAN+rVV10 is usually too narrow, so it needn't be nearer the real one than the gap without.", "r²SCAN+rVV10 can choose the wrong magnetic order, or give one to a crystal that really has none."], "caution": "Some of these results are doubtful; see the notes after them.", "structure": {"cell": {"a": 7.305, "c": 21.78}, "sites": [["Gd", "6c", 0, 0, 0.1675], ["Si", "6c", 0, 0, 0.447], ["Te", "18f", 0.0028, 0.3294, 0.5891]], "relaxed_in": "r²SCAN+rVV10", "before_relaxation": {"source": "a guess, made by putting other elements into another crystal's structure, and relaxing or resizing it with learned potentials", "space_group": "R-3", "cell": {"a": 7.354, "c": 22.791}, "sites": [["Gd", "6c", 0, 0, 0.1668], ["Si", "6c", 0, 0, 0.4494], ["Te", "18f", 0, 0.3263, 0.5848]]}}, "values": {"formation_energy_eV_per_atom": -0.871, "energy_above_hull_meV_per_atom": 2, "cohesive_energy_eV_per_atom": 4.19, "band_gap_eV": 1.16, "gap_is_direct": false, "least_direct_gap_eV": 1.21, "density_g_per_cm3": 5.62, "volume_Å3_per_atom": 33.56, "magnetic_order": "antiferromagnetic", "kind_of_order_is_decided_in_this_method": true, "net_moment_μB_per_formula_unit": 0.0, "formation_energy_with_spin_orbit_eV_per_atom": -0.864, "band_gap_with_spin_orbit_eV": 0.96, "dimensions_of_bonding": 2, "is_polar": false, "nearest_neighbours_Å": {"Si–Si": 2.31, "Si–Te": 2.52, "Gd–Te": 3.13}, "neighbours": {"Gd": "6 Te at 3.13 Å [GdTe₆ octahedron, angles 85 to 95°]", "Si": "1 Si at 2.31 Å and 3 Te at 2.52 Å [SiTe₃, with angles of 111°]", "Te": "1 Si at 2.52 Å and 2 Gd at 3.13 Å"}, "lowest_mixture_of_other_formulas": [{"formula": "Gd2Te5", "space_group": "Cmcm", "share_of_atoms": 0.7, "formation_energy_eV_per_atom": -1.224, "structure_is_by_analogy": true}, {"formula": "Si2Te3", "space_group": "P1", "share_of_atoms": 0.167, "formation_energy_eV_per_atom": -0.097, "structure_is_from": "our own calculations"}, {"formula": "Si", "share_of_atoms": 0.133}], "energy_above_that_mixture_meV_per_atom": 2}, "notes_on_the_results": {"notes": ["The lowest orders that were compared lie within 1 meV per magnetic atom of each other, so in this method the crystal would order only below about 10 K, if at all, unless other pairs of spins couple more strongly.", "Through its 6 Te, Gd shares edges with 3 Gd, and corners with 6 Si. Through its 3 Te, Si shares corners with 6 Gd.", "The strongest bonds, judged by their lengths, form layers, and the shortest contact between those is Te–Te at 4.16 Å.", "The formation energy is relative to ferromagnetic hcp Gd, diamond Si and trigonal Te.", "The relaxed crystal is itself among the listed phases, one built by analogy with a form of CrSiTe₃.", "Its band edges weren't searched for again with spin–orbit coupling, so its gap with that may be too wide."]}, "run_times": {"relaxation_and_ground_state": ["The learned potential PET-OMat, first guess at the structure, which DFT may not use (10 atoms): 8 s on 4 vCPUs (AMD EPYC).", "r²SCAN+rVV10 single point, 4 runs (10 atoms, spin-polarised): from 10 s (25 k-points, light settings) to 15 s (25 k-points) on 4 vCPUs (Intel Xeon), summing to 50 s.", "r²SCAN+rVV10 single point, 6 runs (20 atoms, 16 k-points, spin-polarised, light settings): 5 to 17 s each on 16 vCPUs, summing to 69 s.", "r²SCAN+rVV10 relaxation, 4 runs (spin-polarised): from 9 s (10 atoms, 5×5×5 k-mesh, 2 steps) to 67 s (20 atoms, 64 k-points, 2 steps) on 16 vCPUs, summing to 1.9 min.", "r²SCAN+rVV10 single point with band energies, 3 runs (20 atoms, spin-polarised): from 28 s (12 k-points, bands at 14 k-points) to 3.7 min (64 k-points, bands at 95 k-points) on 16 vCPUs (Intel Xeon), summing to 6.0 min.", "r²SCAN+rVV10+SOC single point with band energies (20 atoms, 12 k-points, bands at 14 k-points): 85 s on 16 vCPUs (Intel Xeon).", "Together these used 2.9 vCPU-hours."]}}